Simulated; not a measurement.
{"property": "local vibrational modes of a defect", "host": "β-Si₃N₄", "formula": "Si3N4", "defect": "Mg on a site of Si paired with O on a site of N", "symbol": "Mg_Si–O_N", "charge": "-1", "space_group_of_the_host": "P6_3/m", "series": ["Local modes of O on a site of N paired with another defect, in β-Si₃N₄", "Local modes of Mg_Si–O_N in β-Si₃N₄, by charge", "Local modes of Mg_Si–O_N(-1) across hosts"], "method": "Every value is calculated by DFT, and not measured, in the plane-wave PAW program VASP 6.6.1, and is in the meta-GGA r²SCAN unless it's under another method's name. The cell has 84 sites, on the lattice of r²SCAN in our DFT code, with one mean-value k-point, a cutoff of 500 eV and the PAW files Mg, N_GW_new, O_GW_new and Si. Its charge has a uniform background, and its forces no correction for that. Each run began with a rough one in PBEsol, from neutral atoms, whose mismatch in charge can set off a BRMIX warning there. The form and spin that it starts from were the lowest at this charge in HSE06, in a search of many sites, shapes and spins in our DFT code, on an earlier build, in which this charge is stable for some Fermi levels. That leaves out states whose carrier spreads into the host's bands. Such a search misses a lower form in about 4% of cases. r²SCAN relaxed that start, and moved the light atom (O#1) by ±0.02 Å along three axes. The other force constants began as the perfect supercell's in r²SCAN, with guessed springs for new bonds. Those that a local mode needs were then calculated, by further moves along it, until at least 95% of it lay along calculated moves. That analysis is by our own code. To compare methods, the screened hybrid HSE06 and the GGAs PBEsol and RPBE were each set to relax the defect in that cell, and to move one light atom there along its stiffest axis. All keep that one lattice. Each method's own would change its values. There is no dispersion term, spin–orbit coupling, temperature or zero-point expansion of the lattice.", "lab_check": "For modes of heavier atoms, r²SCAN passed a check against 45 measured lines in semiconductors, with none in an oxide. It found no mode for one. Its harmonic values of the rest were 2.0% off on average and 9% at worst, and its changes between defects in one host were 8% off, with the right sign in 269 of the 270 that were over 3%. HSE06 was about 2% off, and PBEsol and RPBE 3 to 4% too low. Over both H and heavier atoms, 45 isotope shifts were 4.6% off. Most of the measured lines were read in abstracts, reviews and tables, and no mode in a gap of the host's bands was among them.", "known_error": "In 95 defects in oxides, nitrides and other crystals with wide gaps, a cell of about twice this size changed local modes by 0.5% on average and 2.6% at most, but for one that relaxed otherwise. A 2×2×2 k-mesh changed those of about 120 defects by 0.2% on average and 3% at most. Harder PAW files at 950 eV changed 115 defects' modes by 0.5% on average and 7% at most. Moving every atom changed three defects' by at most 0.2%. A mode near a band's edge can count as local in one cell and not in another, and one can be missed if it's weakly localised, above all in a gap, or if it lies mostly on a displaced neighbour. Under 1,000 cm⁻¹ HSE06's values, which come from its forces, are now and then rough. ", "definitions": "A local mode here lies outside the perfect crystal's phonon bands (over 1% above their top, or in a gap and 2.5% clear of them), and has at least 30% of its kinetic energy on the light atoms and their neighbours. The defect's other atoms may have modes of their own, which are given apart, and only where they were calculated and lie over 2% above the bands. The point group is that of the atoms within about 3 Å of the defect, to 0.05 Å. Modes that it makes degenerate are given as one, at their mean, since the cell's shape and its k-points can split them, and can lower the point group too. Wavenumbers are harmonic unless they're called anharmonic, and are for each element's commonest isotope. Whether a mode shows in infrared absorption or Raman scattering isn't calculated. A light atom's force constants and own wavenumbers are with every other atom held, along its three principal axes, and aren't lines of a spectrum. Its quartiles are those of the wavenumbers among which its kinetic energy along that axis is shared once all atoms move. Inside the host's bands these are rough, since they rest mostly on the perfect crystal's force constants, and are no sharp lines. A small v is a vacancy.", "structure_in_r²SCAN": {"shape": "One Mg lies on a 4-fold site of Si, with 3 N at 1.92 to 1.93 Å and 1 O at 1.97 Å. One O lies on a 3-fold site of N, with 2 Si at 1.69 Å and 1 Mg at 1.97 Å. Those two atoms are 1.97 Å apart.", "point_group": "Cs", "atoms_Å": {"O#1": "0.000 0.000 0.000", "Si#2": "-0.361 -1.646 0.007", "Si#3": "1.482 0.805 0.003", "Mg#4": "-1.527 1.251 0.003"}, "largest_force_left_eV/Å": 0.003}, "electrons_in_r²SCAN": {"net_spin_μB": 0, "least_gap_within_one_spin_at_the_k_point_eV": 5.33, "energies_of_other_net_spins_above_it_unrelaxed_eV": {"2 μB": 5.4}}, "top_of_the_host's_phonon_bands_in_r²SCAN": "1121 cm⁻¹, from the force constants of a perfect cell of 168 sites. Those lack the long-range field of the longest longitudinal optical waves, which may lie higher, or in a gap. Without that field a gap among the optical bands can also close, and a mode in it then isn't listed.", "local_modes": "In r²SCAN none was found about O#1, whose motion is shared among the host's own modes, or only weakly localised.", "light_atoms_in_r²SCAN": [{"atom": "O#1", "neighbours_Å": {"Si#2": 1.685, "Si#3": 1.687, "Mg#4": 1.974}, "principal_axes": [{"axis": "-0.60 -0.80 0.00", "force_constant_eV/Å²": 36.2, "own_wavenumber_cm⁻¹": 784, "quartiles_cm⁻¹": [830, 830, 830]}, {"axis": "-0.80 0.60 0.00", "force_constant_eV/Å²": 22.2, "own_wavenumber_cm⁻¹": 615, "quartiles_cm⁻¹": [510, 660, 720]}, {"axis": "0.00 0.00 1.00", "force_constant_eV/Å²": 8.07, "own_wavenumber_cm⁻¹": 370, "quartiles_cm⁻¹": [290, 340, 410]}]}], "own_wavenumber_of_O#1_along_its_stiffest_axis": {"by_method_cm⁻¹": {"r²SCAN": 784, "HSE06": 789, "PBEsol": 779, "RPBE": 775}, "methods'_range_as_%_of_their_mean": 1.7}, "bonds_by_method_Å": {"mean from O#1 to Si#2 and Si#3": {"r²SCAN": 1.686, "HSE06": 1.684, "PBEsol": 1.688, "RPBE": 1.691}}, "host_crystal": {"primitive_cell_Å": ["0.0000 0.0000 -2.9061", "3.8027 -6.5865 0.0000", "-7.6055 0.0000 0.0000"], "supercell_matrices": {"84 sites": [[2, 1, 0], [2, -1, -1], [-2, 0, -1]]}}, "run_times": ["r²SCAN relaxation, force constants and local modes, in VASP, in the small cell (84 atoms): 1,463 s on 16 vCPUs (AMD EPYC).", "HSE06 relaxation and displacements, in VASP, in the small cell (84 atoms): 731 s on 16 vCPUs (AMD EPYC).", "PBEsol relaxation and displacements, in VASP, in the small cell (84 atoms): 238 s on 16 vCPUs (AMD EPYC).", "RPBE relaxation and displacements, in VASP, in the small cell (84 atoms): 244 s on 16 vCPUs (AMD EPYC).", "r²SCAN single point at another spin, in VASP, in the small cell (84 atoms): 134 s on 16 vCPUs (AMD EPYC)."]}